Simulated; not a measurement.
{"formula": "Nb5AlAs2", "space_group": "I4/mcm", "property": "Bader charges", "method": {"name": "r²SCAN, with Bader's analysis of the density", "program": "our DFT code", "known_error": "In our tests on over 100 crystals, our DFT code's and VASP's mean charges of an element differed by 0.01 e in the median, and by about 0.3 e at most, in perchlorates, where our DFT code's match a calculation with all the electrons."}, "notes": ["A Bader charge is not an oxidation state: in a salt it's usually smaller, and in an alloy it also counts how the atoms share the space.", "Our own script averages the atoms' charges, and gives any maximum of the density on a bond between two like atoms of a non-metal or metalloid to those atoms.", "Electrons between the atoms, as in an electride, count as an atom's unless the density has a maximum there."], "structure": {"cell": {"a": 10.148, "c": 5.174}, "sites": [["Nb", "4b", 0, 0.5, 0.25], ["Nb", "16k", 0.0762, 0.2234, 0], ["Al", "4a", 0, 0, 0.25], ["As", "8h", 0.1657, 0.6657, 0]], "relaxed_in": "r²SCAN", "starting_structure": "a guess, made by putting other elements into another crystal's structure, and relaxing or resizing it with learned potentials"}, "values": {"mean_charges_e": {"Nb": 0.59, "Al": -0.22, "As": -1.36}, "mean_basin_volumes_Å3": {"Nb": 16.0, "Al": 13.7, "As": 19.7}}, "ground_state": {"method": "r²SCAN", "program": "our DFT code", "energy_above_hull_meV_per_atom": 0, "magnetic_order": "none"}, "run_times": {"this_property": ["Our DFT code, r²SCAN single point with Bader charges (16 atoms, 320 k-points): 54 s on 4 vCPUs (AMD EPYC)."]}}